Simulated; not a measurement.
{"material": "P6₃/mmc MnAs(10-10) on P-43m Cu₃TaS₄(110)", "family": "metals on semiconductors and insulators", "design": {"substrate": "Cu3TaS4", "film": "MnAs", "fit": 1}, "method": "One abrupt interface between two stoichiometric slabs in vacuum, at 0 K, with the film strained to the substrate. Indices are on the axes of each space group's standard setting. Each crystal was relaxed beforehand in r²SCAN+rVV10 in VASP. The learned potential PET-MAD ranked its faces and endings, and with D3 chose the arrangement, and but for magnetic metals and some other magnets set the film's thinning and inner displacements and each slab's far face, which DFT holds as they are. r²SCAN+rVV10 in our DFT code (PAW, 480 eV, dipole correction) relaxed up to 6 Å on each side of the interface, and the same atoms of each slab alone, for up to three pairs of endings. The values are those of the pair with the highest work of separation less the cost of its two cuts, which is the potential's less what the bare slabs gain in DFT. Band edges are those of the unstrained bulk crystals in HSE06, plus any spin–orbit shift from r²SCAN in VASP, lined up by the atoms' potentials in each slab's middle, and followed to the interface along any field there.", "check_against_measurements": {"summary": "The barriers were compared with published measurements on 249 pairs, whatever face was measured and with a pair's two barriers related by its measured gap, and were 0.45 eV off for electrons and 0.53 for holes (root mean square), with the largest misses on wide gaps. Their differences between two substrates under one metal beat predicting none, though for electrons only narrowly without the gaps of over 5 eV, but those between two metals on one substrate didn't: they were 0.44 eV off against 0.38, though 70% of those measured at 0.2 eV or more had the right sign. The works were compared with those of 62 pairs, mostly from liquid drops on ceramics or glass and then raised by 28% (the median by which the solid metals' calculated surface energies exceed their liquids' measured surface tensions), and were 0.76 J/m² too high on average, most of all on nitrides, SiC and diamond, and their differences were worse than predicting none (1.04 against 0.54 J/m²). The dipole is unchecked. Where two metals' barriers were calculated to differ by 0.65 eV or more, the measured difference was typically a third of that, so a ranking of metals is the calculation's, and may not hold in real contacts. The 25 electron barriers that were calculated at 0.6 eV or less, with 1.5 eV or more for holes, were 0.5 eV too low on average. About a fifth of the library was added after this comparison: most of its magnets, ordered alloys and semimetals, every crystal of over 24 atoms, and those with Pr, Nd or a noble gas. Eleven electron barriers with those metals, seven of them Cr's, were then 0.77 eV off, or 0.43 without Cr on BN, which was 2.2 eV too low. Three more were stopped unfinished.", "properties": {"electron barrier": {"bar": "missed, with an error in a change of substrate of 0.63 eV, against a bar of 0.40 and 1.31 for predicting no change", "least_change_taken_as_resolved": "0.65 eV"}, "hole barrier": {"bar": "missed, with an error in a change of substrate of 0.80 eV, against a bar of 0.40 and 1.71 for predicting no change", "least_change_taken_as_resolved": "0.8 eV"}}, "failed": {"a barrier's change between two metals on one substrate": "an error of 0.44 eV, against a bar of 0.40 and 0.38 for predicting no change", "work of separation": "an error in a change of 1.04 J/m², against a bar of 0.45 and 0.54 for predicting no change"}}, "known_limit": "Against measurements of liquid metals on crystals with a gap, this method's works of separation did worse than predicting no change. They are those of ideal, clean faces, and can be many times the measured ones, above all on diamond, SiC and nitrides.", "warnings": ["r²SCAN often makes a magnetic metal's moments too large, as it may MnAs's.", "Nothing tests how far the two crystals would react in time, or whether this interface could be grown. Other faces, endings or oxygen contents can give very different values."], "caution": "Some of these results are doubtful; see the notes after them.", "substrate": {"formula": "Cu3TaS4", "space_group": "P-43m", "lattice_lengths_A": [5.448, 5.448, 5.448], "face": "(110)", "cells_in_the_ending": 1, "outer_planes_before_relaxing": "CuS, CuTaS₂ at 1.9 Å (the cut goes through a plane of Cu₂S₂, and leaves it partly filled, with CuS)", "on_the_relaxed_bare_face": "each element's outermost atom lies at a depth of 0.0 Å for S, 0.4 Å for Cu and 1.8 Å for Ta", "hse06_gap_eV": 2.85, "r2scan_rvv10_gap_without_spin_orbit_coupling_eV": 2.06, "spin_orbit_coupling_included": true, "bare_ionisation_energy_eV": 5.61, "bare_electron_affinity_eV": 2.76}, "film": {"formula": "MnAs", "space_group": "P6_3/mmc", "lattice_lengths_A": [3.736, 3.736, 5.686], "face": "(10-10)", "cells_in_the_ending": 1, "outer_planes_before_relaxing": "As, Mn₂ at 1.1 Å, As at 2.2 Å", "on_the_relaxed_bare_face": "each element's outermost atom lies at a depth of 0.0 Å for As and 1.1 Å for Mn", "note": "The lattice lengths are the unstrained crystal's, and the bare levels the strained film's.", "bare_work_function_eV": 4.94}, "fit": "2 cells of MnAs(10-10) on 1 of Cu₃TaS₄(110), with [0001] along [001], in 42.0 Å² and 72 atoms; the film is strained by +3.1% and −4.2% in the plane and +0.6% along its normal", "values": {"electron_barrier_eV": 1.79, "hole_barrier_eV": 1.06, "work_of_separation_J_per_m2": 0.8, "shortest_distance_across_A": 2.53, "interface_dipole_eV": 0.39}, "standard_errors": {}, "definitions": {"electron_barrier_eV": "The substrate's conduction edge less the Fermi level.", "hole_barrier_eV": "The Fermi level less the substrate's valence edge.", "work_of_separation_J_per_m2": "The energy to part the interface into two relaxed slabs, with the film still strained.", "shortest_distance_across_A": "The shortest distance between an atom of the substrate and one of the film.", "interface_dipole_eV": "How far joining raises the film's levels against the substrate's, from where a common vacuum level puts them."}, "search": ["the learned potential PET-MAD, with D3's dispersion, relaxed 32 placings, and has a work of separation of 1.53 J/m² for this one", "Cu₃TaS₄ ends, before relaxing and in one cell of its face, in CuS, CuTaS₂ at 1.9 Å (the cut goes through a plane of Cu₂S₂, and leaves it partly filled, with CuS)", "MnAs ends, before relaxing and in one cell of its face, in As, Mn₂ at 1.1 Å, As at 2.2 Å", "the potential has no spin, and was given V in place of Mn", "in the search, magnetic MnAs kept its bulk's structure throughout"], "other_endings": [], "bonding": "shortest distance across 2.53 Å (As–Cu, the film's atom first); contacts within 1.17 times their covalent radii and 0.7 Å of both atoms' shortest: As–Cu 7.1 per nm² at 2.53–2.76 Å, Mn–S 4.8 per nm² at 2.58–2.66 Å, Mn–Cu 9.5 per nm² at 2.65–2.97 Å", "magnetism": ["bulk MnAs is ferromagnetic, with 3.8 µB on Mn and 3.6 µB for each formula unit, which came lowest from 6 collinear starts in VASP's r²SCAN before it was relaxed, by 61 meV for each magnetic atom; longer and non-collinear orders weren't tried, and the real crystal's may differ", "in our DFT code's spheres, which differ from VASP's, its magnetic atoms nearest the interface have 3.4 to 3.8 µB on Mn, against 3.8 µB on Mn at the bare face; inside the slab they have 3.6 µB on Mn", "with spins started as in the bulk, the joined cell has 57.1 µB, and its parts 57.9"], "moments_of_the_structures_atoms_bohr_magnetons": [-0.0, -0.0, -0.0, -0.0, -0.0, -0.0, -0.0, -0.0, -0.0, -0.0, -0.0, -0.0, -0.0, -0.0, -0.0, -0.0, -0.0, -0.0, -0.0, -0.0, -0.0, -0.0, -0.0, -0.0, -0.0, -0.0, -0.0, -0.0, -0.0, -0.0, -0.0, -0.0, -0.0, 0.0, 0.0, 0.01, -0.01, -0.01, 0.01, 0.02, -0.27, 3.81, 3.81, -0.18, -0.18, 3.61, 3.61, -0.18, -0.17, 3.61, 3.61, -0.19, -0.15, 3.43, 3.45, -0.25, -0.28, 3.8, 3.8, -0.18, -0.18, 3.61, 3.61, -0.18, -0.17, 3.59, 3.58, -0.18, -0.14, 3.81, 3.8, -0.17], "structure": {"cell_A": [[5.448, 0.0, 0.0], [0.0, 7.705, 0.0], [0.0, 0.0, 46.08]], "symbols": "Cu S Cu Ta S S S Cu Cu S Cu Ta S S S Cu Cu S Cu Ta S S S Cu Cu S Cu Ta S S S Cu Cu S Cu Ta S S S Cu As Mn Mn As As Mn Mn As As Mn Mn As As Mn Mn As As Mn Mn As As Mn Mn As As Mn Mn As As Mn Mn As", "substrate_atoms": 40, "positions_from_the_learned_potential_A": [[2.97, 6.0, 7.45], [4.17, 4.21, 7.0], [0.02, 3.92, 8.91], [2.74, 3.85, 8.81], [1.4, 5.8, 9.0], [1.37, 2.04, 8.86], [4.04, 3.8, 10.73], [2.65, 1.92, 10.77], [2.78, 5.72, 10.85], [4.05, 7.7, 10.85], [0.0, 0.0, 12.73], [2.72, 0.0, 12.73], [1.39, 1.89, 12.73], [1.39, 5.82, 12.73], [4.06, 0.0, 14.61], [2.72, 5.78, 14.65], [2.72, 1.93, 14.65], [4.06, 3.85, 14.69], [0.0, 3.85, 16.58], [2.72, 3.85, 16.58], [1.39, 5.74, 16.58], [1.39, 1.97, 16.58], [4.06, 3.85, 18.46], [2.72, 1.93, 18.51], [2.72, 5.78, 18.51], [4.06, 0.0, 18.55], [0.0, 0.0, 20.43], [2.72, 0.0, 20.43], [1.39, 1.89, 20.43], [1.39, 5.82, 20.43], [4.06, 7.7, 22.31], [2.73, 5.74, 22.32], [2.72, 1.94, 22.34], [4.03, 3.84, 22.4], [0.13, 3.81, 24.01], [2.81, 3.86, 24.36], [1.42, 5.69, 24.2], [1.47, 1.99, 24.27], [4.28, 3.76, 26.19], [4.15, 5.94, 26.86], [4.19, 7.66, 39.08], [2.82, 1.88, 38.0], [0.1, 1.88, 38.0], [1.46, 3.81, 36.91], [4.19, 1.88, 35.83], [2.82, 7.66, 34.74], [0.1, 7.66, 34.74], [1.46, 1.88, 33.66], [4.19, 7.66, 32.57], [2.82, 1.88, 31.49], [0.1, 1.88, 31.49], [1.46, 3.81, 30.4], [4.19, 1.88, 29.32], [2.82, 7.66, 28.24], [0.1, 7.66, 28.24], [1.46, 1.88, 27.15], [4.19, 3.81, 39.08], [2.82, 5.73, 38.0], [0.1, 5.73, 38.0], [1.46, 7.66, 36.91], [4.19, 5.73, 35.83], [2.82, 3.81, 34.74], [0.1, 3.81, 34.74], [1.46, 5.73, 33.66], [4.19, 3.81, 32.57], [2.82, 5.73, 31.49], [0.1, 5.73, 31.49], [1.46, 7.66, 30.4], [4.19, 5.73, 29.32], [2.82, 3.81, 28.24], [0.1, 3.81, 28.24], [1.46, 5.73, 27.15]], "relaxed_positions_A": [[2.97, 6.0, 7.45], [4.17, 4.21, 7.0], [0.02, 3.92, 8.91], [2.74, 3.85, 8.81], [1.4, 5.8, 9.0], [1.37, 2.04, 8.86], [4.04, 3.8, 10.73], [2.65, 1.92, 10.77], [2.78, 5.72, 10.85], [4.05, 7.7, 10.85], [0.0, 0.0, 12.73], [2.72, 0.0, 12.73], [1.39, 1.89, 12.73], [1.39, 5.82, 12.73], [4.06, 0.0, 14.61], [2.72, 5.78, 14.65], [2.72, 1.93, 14.65], [4.06, 3.85, 14.69], [0.0, 3.85, 16.58], [2.72, 3.85, 16.58], [1.39, 5.74, 16.58], [1.39, 1.97, 16.58], [4.06, 3.85, 18.46], [2.72, 1.93, 18.51], [2.72, 5.78, 18.51], [4.06, 0.0, 18.55], [0.0, 0.0, 20.43], [2.72, 0.0, 20.43], [1.39, 1.89, 20.43], [1.39, 5.82, 20.43], [4.06, 7.7, 22.31], [2.73, 5.74, 22.34], [2.72, 1.95, 22.36], [4.04, 3.84, 22.42], [0.08, 3.84, 24.12], [2.77, 3.87, 24.36], [1.41, 5.7, 24.2], [1.44, 2.01, 24.26], [4.25, 3.84, 26.19], [4.15, 5.94, 27.07], [4.16, 7.62, 39.32], [2.8, 1.84, 38.23], [0.07, 1.84, 38.23], [1.43, 3.77, 37.15], [4.16, 1.84, 36.06], [2.8, 7.62, 34.98], [0.07, 7.62, 34.98], [1.43, 1.84, 33.89], [4.16, 7.62, 32.81], [2.8, 1.85, 31.74], [0.07, 1.85, 31.74], [1.44, 3.76, 30.65], [4.15, 1.82, 29.52], [2.79, 7.6, 28.63], [0.07, 7.61, 28.63], [1.44, 1.68, 27.54], [4.16, 3.77, 39.32], [2.8, 5.69, 38.23], [0.07, 5.69, 38.23], [1.43, 7.62, 37.15], [4.16, 5.69, 36.06], [2.8, 3.77, 34.98], [0.07, 3.77, 34.98], [1.43, 5.69, 33.89], [4.16, 3.77, 32.81], [2.8, 5.68, 31.74], [0.07, 5.68, 31.74], [1.43, 7.62, 30.75], [4.16, 5.65, 29.58], [2.77, 3.72, 28.4], [0.1, 3.7, 28.41], [1.43, 5.85, 27.47]], "largest_force_eV_per_A": 0.037}, "notes_on_the_results": {"warnings": ["Cu₃TaS₄'s bare levels, and so the dipole, are those of its partly filled plane, and may be far from a real surface's. So may the line-up, where the crystals hardly bond.", "The joined cell has rearranged, moving an atom of Cu in Cu₃TaS₄ by 1.7 Å, and another search could end elsewhere.", "The crystals have begun to react or mix, and the values include that. These atoms have lost at least half of their shortest bonds to their own crystal, and are bonded to the other: 1 Cu of Cu₃TaS₄ (from S to As)."]}, "run_times": ["structure search with the learned potential PET-MAD and D3 (72 atoms): 139 s on 16 vCPUs (AMD EPYC).", "r²SCAN+rVV10 potentials and edges of a bulk crystal in our DFT code (8 atoms): 9 s on 16 vCPUs (AMD EPYC).", "HSE06 band edges of a bulk crystal in our DFT code (8 atoms): 15 s on 16 vCPUs (AMD EPYC).", "r²SCAN+rVV10 relaxation of a slab in our DFT code, 3 runs (32 to 72 atoms): 56 to 1,120 s each on 16 vCPUs (Intel Xeon).", "r²SCAN+rVV10 single point of a slab in our DFT code, 3 runs (32 to 72 atoms): 39 to 698 s each on 16 vCPUs (Intel Xeon)."]}